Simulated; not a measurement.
{"film": "amorphous In₂O₃", "defect": "one added F", "series": "Added F atoms in amorphous In₂O₃, from site to site", "method": "Plane-wave PAW DFT in our DFT code, at the one k-point (¼, ¼, ¼) and at the film's own fixed lattice. r²SCAN found the structures, with the middle of a smooth cutoff at 330 eV in the searches and then at 540 eV. HSE06, DD-PBE0 and HISS are single points at those structures, at 510 eV. DD-PBE0 has 1/ε∞ = 0.243 of exact exchange, by the film's calculated ε∞, and HISS is a double range-separated hybrid. An even number of electrons was relaxed without spin, and then tested for a lower magnetic state in r²SCAN, but not in the hybrids. \"HSE06, relaxed\" is no single point, but has each structure converged again in HSE06. At each charge DFT relaxed starting structures about the site. Where a first round of those gave a form of the wanted sort, with an even number of electrons, a learned potential proposed more. The lowest form of that sort was taken, which needn't be the lowest in the cell. Where hops were searched, it then settled, step by step, into any lower minimum that it reaches with its charge kept, either over less than 0.2 eV or, if that minimum is no hop away, by a way no higher than its lowest hop. The film wasn't annealed about it. Only the ion F⁻ was searched, between the film's atoms or in the place of an O that it pushes out. The first starts lay within about 3.5 Å of the chosen O, and were followed wherever they relaxed to. A hop moves the defect by over 1.5 Å, or changes which anions are bonded to each other. It keeps its charge all the way, and in r²SCAN has a barrier back of at least 0.15 eV. Ways on which the charge leaves for a band weren't aimed at, and don't count. A move of under 2.5 Å counts only if the ion both loses a metal and gains one. Changing places with an O was hardly searched. A hop may only cross the void that it's in, and leaving that can take several times as much, so the lowest doesn't show how mobile it is. A hop's barrier is r²SCAN's highest saddle over the start, with no zero-point energy or correction for images. Where it has several, those within 0.1 eV of that one were tested too, and some lower ones, as where its prefactor is large. Its rate adds the waiting time over any of them that lengthens the wait by a quarter or more in some method. An untested one may still be the slowest. A rate is along that one way, and counts no time in any minimum but the start. A hop's end may fall further. A single hop may be undone, so these aren't the activation energies of diffusion. Climbing-image nudged elastic bands (NEBs) ran towards the likeliest neighbouring minima. A saddle was sought at each hump, and any that converged was relaxed down both sides, until saddles, or NEBs with no hump, joined the two ends, or a few rounds had run. The lowest hops found are given, with each sort of end in turn. Rates are from harmonic transition-state theory with quantum modes and no thermal expansion, times Skodje and Truhlar's tunnelling factor for a parabolic barrier. A prefactor is one saddle's rate divided by exp(−barrier/kT), so it includes the zero-point energy, which the barrier leaves out. Every method's rate has r²SCAN's prefactor, in which any other mode within 15 cm⁻¹ of zero counts as 15. The modes are the whole cell's, at the lower cutoff. Structures and charges are r²SCAN's. A way that was still unjoined after a few rounds of NEBs was dropped, unless those put it under every joined hop, in which case more were run. In, Ga and Zn count as bonded to O, F or N within 2.65, 2.35 and 2.5 Å, and to Cl within 0.35 more. Two anions are bonded within 2.1 Å, or 2.3 with Cl. A metal's count of O leaves out an added O₂. Its bond to O is broken or made if it passes that length by 0.15 Å on both sides.", "film's_making": "The film is modelled by 7 cubic, periodic and stoichiometric cells of 180 atoms, with no surface and no hydrogen of their own. A learned potential cooled each from a melt, at 30 K/ps from 1,900 to 700 K, at no pressure. Most compositions were cooled more slowly, but those like this one then tend to crystallise. 5 more of this film's cells were dropped for beginning to crystallise. r²SCAN relaxed the cells to zero pressure, though a cube keeps a shear stress of about 1 GPa, and aged them: it put a vacancy (neutral, and +2) or a proton at each O, or a hydride beside each metal atom, relaxed, undid that and relaxed again, and kept any form that was over 0.04 eV lower with no O–O or metal–metal bond. A wider search can still find lower ones. A sputtered or ALD film isn't made so, and its structure may differ.", "known_errors": "At 14 sites of seven such defects in two compositions, r²SCAN's search was repeated with about twice the starts and paths. Two, of F and Cl in an O's place, found lower starts and hadn't ended. Of the others' 14 lowest barriers, eight stayed within 0.05 eV, and six fell, by 3 to 23%, so a lower hop is often missed. Converged again in cells four times as large, in r²SCAN at the lower cutoff, 13 barriers moved by 0.06 eV (root mean square; 4% of their mean), and one of them by about 20%. Another, which moves 26 atoms, didn't converge there. At the same structures, 94 r²SCAN barriers, none of them O₂'s, differed in VASP by 0.05 eV (root mean square; 4% of their mean), and the oxide ion's by 9%. Against the RPA at the same structures, 131 barriers of F, Cl, N₂ and the oxide ion differed by 8% in r²SCAN, 4% in HSE06, 5% in DD-PBE0 and 14% in HISS (root mean squares, over their mean of 1.3 eV). These defects' prefactors weren't tested, and nor was the harmonic approximation.", "lab_check": "We know of no measured barrier or rate that is surely this defect's, so these values are unchecked.", "cell": {"atoms": "In72 O108", "side_Å": 13.59, "film's_density_g/cm³": 6.77}, "site": "cell 7, site 91, an O that was chosen at random, apart from its cell's others", "charges": [{"charge": "−1", "start": {"it_is": "a fluoride ion", "its_anions": [{"atom": "F", "its_metals_(and_how_many_O_each_has)": "In at 2.15 Å (4 O), In at 2.19 Å (5 O)", "Bader_charge_e": -0.8}]}, "search": "21 relaxations at neighbouring places, 21 NEBs and 27 saddles, some of which may be the same", "hops": [{"hop": "F moves to another place", "its_move_Å": 1.57, "its_metals": {"kept": "In", "lost": "In", "gained": "In2"}, "saddles_on_the_way": 1, "film's_change": {"furthest_move": "F by 1.57 Å", "move_over_0.5_Å": "1 F and 2 O", "bonds_broken": "2 In–O", "bonds_made": "3 In–O"}, "saddle": {"its_unstable_mode_moves_most": "F", "its_anions": [{"atom": "F", "its_metals_(and_how_many_O_each_has)": "In at 2.19 Å (5 O), In at 2.56 Å (5 O)", "Bader_charge_e": -0.82}], "atoms_within_3.5_Å_of_the_moving_F_xyz": "F 0.00 0.00 0.00; In 0.56 -1.41 -1.58; In 2.30 1.05 0.43; O 2.39 -0.33 -1.23; O -1.54 -1.22 -1.89; O 1.05 2.53 -0.25; O 0.00 -2.80 0.08; In -2.24 0.69 -1.73; In 1.07 -2.14 1.72; O 2.34 -0.60 1.70; O -0.48 1.85 2.46; In -2.17 -2.26 -0.02; O -2.68 -0.80 1.39; In -0.72 3.00 0.73; O -2.47 2.07 -0.18", "imaginary_wavenumber_cm⁻¹": 89}, "end": {"it_is": "a fluoride ion", "its_anions": [{"atom": "F", "its_metals_(and_how_many_O_each_has)": "In at 2.29 Å (5 O), In at 2.34 Å (5 O), In at 2.39 Å (5 O)", "Bader_charge_e": -0.81}]}, "end_over_the_start_eV": {"r²SCAN": 0.13, "HSE06": 0.11, "DD-PBE0": 0.11, "HISS": 0.1, "HSE06, relaxed": 0.1}, "barrier_eV": {"r²SCAN": 0.28, "HSE06": 0.28, "DD-PBE0": 0.28, "HISS": 0.3, "HSE06, relaxed": 0.27}, "barrier's_range_across_methods": {"eV": 0.03, "percent_of_their_mean": 11}, "zero-point_change_eV": -0.01, "rates": {"100 °C": {"prefactor_THz": 7.2, "log10_of_the_rate_per_second": {"r²SCAN": 9.0, "HSE06": 9.1, "DD-PBE0": 9.1, "HISS": 8.8, "HSE06, relaxed": 9.3}, "range_in_decades": 0.4}, "250 °C": {"prefactor_THz": 7.3, "log10_of_the_rate_per_second": {"r²SCAN": 10.1, "HSE06": 10.2, "DD-PBE0": 10.2, "HISS": 10.0, "HSE06, relaxed": 10.3}, "range_in_decades": 0.3}, "400 °C": {"prefactor_THz": 7.4, "log10_of_the_rate_per_second": {"r²SCAN": 10.8, "HSE06": 10.8, "DD-PBE0": 10.8, "HISS": 10.6, "HSE06, relaxed": 10.9}, "range_in_decades": 0.2}}}, {"hop": "F moves to another place", "its_move_Å": 2.85, "its_metals": {"kept": "In2", "lost": "none", "gained": "In"}, "saddles_on_the_way": 1, "film's_change": {"furthest_move": "F by 2.85 Å", "move_over_0.5_Å": "1 F, 2 O and 1 In", "bonds_broken": "1 In–O", "bonds_made": "4 In–O"}, "saddle": {"its_unstable_mode_moves_most": "F", "its_anions": [{"atom": "F", "its_metals_(and_how_many_O_each_has)": "In at 2.13 Å (4 O), In at 2.15 Å (4 O)", "Bader_charge_e": -0.79}], "atoms_within_3.5_Å_of_the_moving_F_xyz": "F 0.00 0.00 0.00; In -2.02 -0.06 0.68; In 0.74 -1.97 0.44; O 1.11 1.66 -1.48; O -1.14 -1.87 1.22; O 1.77 -1.58 -1.43; In 2.61 0.29 -0.92; O 1.15 1.71 2.05; O 2.51 -0.97 1.12; O -2.46 1.43 -0.63; In 1.27 2.90 0.24; O -1.26 -0.52 -3.14; O -2.26 1.31 2.26; In 0.19 1.19 -3.27", "imaginary_wavenumber_cm⁻¹": 64}, "end": {"it_is": "a fluoride ion", "its_anions": [{"atom": "F", "its_metals_(and_how_many_O_each_has)": "In at 2.15 Å (4 O), In at 2.23 Å (5 O), In at 2.50 Å (4 O)", "Bader_charge_e": -0.81}]}, "end_over_the_start_eV": {"r²SCAN": 0.43, "HSE06": 0.45, "DD-PBE0": 0.45, "HISS": 0.44, "HSE06, relaxed": 0.42}, "barrier_eV": {"r²SCAN": 0.8, "HSE06": 0.82, "DD-PBE0": 0.82, "HISS": 0.81, "HSE06, relaxed": 0.81}, "barrier's_range_across_methods": {"eV": 0.02, "percent_of_their_mean": 3}, "zero-point_change_eV": 0.01, "rates": {"100 °C": {"prefactor_THz": 0.28, "log10_of_the_rate_per_second": {"r²SCAN": 0.7, "HSE06": 0.4, "DD-PBE0": 0.4, "HISS": 0.5, "HSE06, relaxed": 0.5}, "range_in_decades": 0.3}, "250 °C": {"prefactor_THz": 0.29, "log10_of_the_rate_per_second": {"r²SCAN": 3.8, "HSE06": 3.6, "DD-PBE0": 3.6, "HISS": 3.6, "HSE06, relaxed": 3.6}, "range_in_decades": 0.2}, "400 °C": {"prefactor_THz": 0.3, "log10_of_the_rate_per_second": {"r²SCAN": 5.5, "HSE06": 5.4, "DD-PBE0": 5.4, "HISS": 5.4, "HSE06, relaxed": 5.4}, "range_in_decades": 0.2}}}], "barriers_of_the_other_hops_that_were_found,_in_r²SCAN_at_the_lower_cutoff_eV": [1.34, 1.6], "notes": ["r²SCAN's search also met a minimum 0.23 eV under the start, with the defect 1.6 Å away and 8 of the atoms moved by over 0.5 Å."]}], "note_on_the_runs": "A run of rough relaxations has up to four, with the time of all and the steps of the longest.", "run_times": ["rough r²SCAN relaxations of a search, in our DFT code, 6 runs (181 atoms): 267 to 1,645 s each on 4 vCPUs (AMD EPYC, Intel Xeon).", "rough r²SCAN bands, with their saddles and descents, in our DFT code, 21 runs (181 atoms): 300 to 6,417 s each on 4 vCPUs (AMD EPYC, Intel Xeon).", "r²SCAN saddle search and single point, in our DFT code, 2 runs (181 atoms): 394 to 585 s each on 8 vCPUs (Intel Xeon).", "single points in HSE06, DD-PBE0, HISS, with the search for lower states, in our DFT code, 3 runs (181 atoms): 1,412 to 2,286 s each on 16 vCPUs (Intel Xeon).", "HSE06 saddle search and single point, in our DFT code (181 atoms): 33 s on one H100.", "r²SCAN relaxation and single point, in our DFT code, 2 runs (181 atoms): 233 to 390 s each on 8 vCPUs (AMD EPYC, Intel Xeon).", "single points in HSE06, DD-PBE0, HISS, with the search for lower states, in our DFT code (181 atoms): 46 s on one H100.", "HSE06 relaxation and single point, in our DFT code, 2 runs (181 atoms): 529 to 574 s each on 16 vCPUs (AMD EPYC).", "the whole cell's rough r²SCAN force constants, by finite differences, in our DFT code, 2 runs (181 atoms): 15,100 to 21,402 s each on 4 vCPUs (AMD EPYC).", "HSE06 saddle search and single point, in our DFT code (181 atoms): 1,340 s on 16 vCPUs (Intel Xeon).", "the whole cell's rough r²SCAN force constants, by finite differences, in our DFT code (181 atoms): 232 s on one H100."]}